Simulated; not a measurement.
{"formula": "AgAlS2", "space_group": "Pna2_1", "property": "lattice thermal conductivity", "of": {"temperature_K": 300}, "method": {"name": "the phonons' Boltzmann equation with three-phonon, four-phonon and isotope scattering, and wave-like tunnelling between branches, on forces from r²SCAN", "program": "The DFT code, phono3py 4.13 and FourPhonon 1.3, with our own scripts for the force constants", "known_error": "In our test of r²SCAN near 300 K on 44 crystals that are bonded in three dimensions, it lay typically 13% above single crystals' measured values and 50% above polycrystals', and one in ten was off by a factor of 2."}, "notes": ["The crystal is taken as perfectly ordered, and any mixing of its elements on one kind of site, as in a solid solution, would usually lower the conductivity, and greatly if their masses differ widely.", "The conductivity is a mean over directions, for the perfect lattice as it is at 0 K, whether or not that survives to this temperature.", "The force constants were fitted to the forces in 86 randomly displaced supercells, with Born charges found by perturbation theory with r²SCAN.", "The strongest bonds set the cubic forces' share, which says little of a loosely held atom.", "The carriers' medians are weighted by the heat that each mode carries, and that of the free path needn't be the product of the other two. These medians follow whichever modes still carry the heat, so more scattering can raise them.", "Branches are counted from the lowest at each wavevector.", "The phonons' mesh has 441 wavevectors, and a listed mode's share of the heat is that of all its equivalent wavevectors together. The modes nearest Γ also stand for the longer waves that the mesh misses, so their shares, and those of the lowest frequencies, depend on the mesh. The four-phonon rates are sampled at random, so the lifetime and share of a mode that is scattered mostly that way can be far off.", "Tunnelling between branches is in the conductivity, and is left out of the shares of the heat and of the medians.", "The grains' walls are taken to scatter every phonon. The values by axis within one grain have the bulk crystal's tunnelling.", "An element's sites are numbered in the order in which the structure lists them.", "Wavevectors q are in the reciprocal axes of the conventional cell.", "The remaining notes are on the crystal's structure and ground state.", "r²SCAN puts Cu's and Ag's filled d levels too high, so such a compound's gap is typically 0.6 to 1.1 eV too narrow, and can close."], "values": {"conductivity_W_per_m_K": 1.0, "conductivity_by_axis_W_per_m_K": {"a": 1.0, "b": 1.0, "c": 1.0}, "isotopically_pure_conductivity_W_per_m_K": 1.0, "conductivity_in_100_nm_grains_W_per_m_K": 0.79, "conductivity_by_axis_within_one_100_nm_grain_W_per_m_K": {"a": 0.78, "b": 0.76, "c": 0.84}, "frequency_below_which_heat_is_carried_in_100_nm_grains_cm-1": {"50%": 45, "90%": 347}, "percent_of_heat_by_the_lowest_three_branches_in_100_nm_grains": 46, "lattice_thermal_diffusivity_mm2_per_s": 0.6, "isochoric_heat_capacity_MJ_per_m3_K": 1.71, "heat_carriers": {"median_free_path_nm": 14, "median_speed_km_per_s": 1.8, "median_lifetime_ps": 9.4, "percent_of_heat_capacity_that_carries_half_the_heat": 0.58}, "frequency_below_which_heat_is_carried_cm-1": {"50%": 31, "90%": 339}, "percent_of_heat_by_frequency_cm-1": {"0 to 50": 65, "50 to 100": 6, "100 to 150": 7, "150 to 200": 4, "200 to 250": 2, "250 to 300": 0, "300 to 350": 9, "350 to 400": 3, "over 400": 4}, "percent_of_heat_by_branch": {"1": 25, "2": 25, "3": 9, "4": 2, "5": 1, "6": 2, "7 to 48": 36}, "modes_that_carry_the_most_heat": [{"branch": 1, "at": "q = (1/7, 0, 0)", "equivalent_wavevectors": 2, "frequency_cm-1": 15, "speed_km_per_s": 2.0, "lifetime_ps": 100, "percent_of_heat": 6.1}, {"branch": 2, "at": "q = (1/7, 1/7, 0)", "equivalent_wavevectors": 4, "frequency_cm-1": 20, "speed_km_per_s": 1.9, "lifetime_ps": 59, "percent_of_heat": 4.9}, {"branch": 2, "at": "q = (0, 1/7, 0)", "equivalent_wavevectors": 2, "frequency_cm-1": 14, "speed_km_per_s": 2.2, "lifetime_ps": 83, "percent_of_heat": 4.7}, {"branch": 3, "at": "q = (0, 1/7, 0)", "equivalent_wavevectors": 2, "frequency_cm-1": 29, "speed_km_per_s": 4.4, "lifetime_ps": 21, "percent_of_heat": 4.5}, {"branch": 1, "at": "q = (0, 0, 1/9)", "equivalent_wavevectors": 2, "frequency_cm-1": 11, "speed_km_per_s": 1.8, "lifetime_ps": 100, "percent_of_heat": 3.6}, {"branch": 2, "at": "q = (0, 1/7, 1/9)", "equivalent_wavevectors": 4, "frequency_cm-1": 21, "speed_km_per_s": 2.4, "lifetime_ps": 28, "percent_of_heat": 3.1}, {"branch": 1, "at": "q = (1/7, 1/7, 1/9)", "equivalent_wavevectors": 8, "frequency_cm-1": 22, "speed_km_per_s": 1.8, "lifetime_ps": 20, "percent_of_heat": 2.4}, {"branch": 1, "at": "q = (1/7, 1/7, 0)", "equivalent_wavevectors": 4, "frequency_cm-1": 19, "speed_km_per_s": 1.8, "lifetime_ps": 31, "percent_of_heat": 2.3}], "heat_capacity_weighted_anharmonic_linewidth_percent_of_frequency": 4.0, "cubic_forces_at_classical_thermal_displacements_percent_of_harmonic": 21, "four_phonon_percent_of_heat_carrying_phonons_scattering": 22, "tunnelling_percent_of_conductivity": 17}, "structure": {"cell": {"a": 6.596, "b": 8.007, "c": 6.456}, "sites": [["Ag", "4a", 0.0853, 0.1262, 0], ["Al", "4a", 0.0702, 0.6255, 0.008], ["S", "4a", 0.0564, 0.6054, 0.6584], ["S", "4a", 0.1012, 0.1437, 0.6075]], "relaxed_in": "r²SCAN", "starting_structure": "a guess, made by putting other elements into another crystal's structure, and relaxing or resizing it with learned potentials"}, "ground_state": {"method": "r²SCAN", "program": "dft", "energy_above_hull_meV_per_atom": 0, "magnetic_order": "none"}, "notes_on_the_results": {"notes": ["The conductivity would be 29% higher without four-phonon scattering, and unchanged in the relaxation-time approximation.", "Our own correction for the longest sound waves, which phono3py's mesh samples poorly, gives 14% of the conductivity.", "Tunnelling isn't calculated again for the mean values without four-phonon scattering, with one isotope of each element and in grains, but is held at 0.18 W/(m K).", "By the fitted force constants, the lowest optical mode at Γ is 36 cm⁻¹, with 87% of its kinetic energy on Ag and 12% on S; and the lowest mode of the waves that double the cell, at q = (0, 1/2, 0), is 33 cm⁻¹, with 79% of its kinetic energy on Ag and 16% on S (10% on S2). Under 40 cm⁻¹ the fit can be off by tens of cm⁻¹, and can hide a weak instability.", "A separate calculation of its harmonic spectrum, by frozen waves, found no imaginary mode at its own wavevectors."]}, "run_times": {"this_property": ["Drawing of randomly displaced supercells: 1 s on 4 vCPUs (AMD EPYC).", "r²SCAN single point, 90 runs: from 8 s (48 atoms, 6 k-points) to 30 s (80 atoms, 12 k-points) on 16 vCPUs (AMD EPYC), summing to 24 min.", "r²SCAN DFPT permittivity and Born charges with their ground state (16 atoms, 48 k-points, further k-points of its own for the field's response): 30 s on 16 vCPUs (AMD EPYC).", "phono3py and FourPhonon, phonon Boltzmann transport with three-phonon scattering and randomly sampled four-phonon processes, after a fit of force constants to given forces (16 atoms, 441 three-phonon q-points): 3.3 min on 16 vCPUs (AMD EPYC).", "Together these used 7.4 vCPU-hours."]}}